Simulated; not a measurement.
{"property": "how strain changes a point defect's energies", "host": "rock-salt MgO", "formula": "MgO", "defect": "Hg on a site of Mg", "symbol": "Hg_Mg", "method": "Plane-wave PAW DFT, in a supercell of 160 sites with one k-point away from Γ, Gaussian smearing of 0.01 eV and no symmetry, at 0 K and without vibrations, dispersion or spin–orbit coupling. Each charge starts from its own lowest site, structure and spin, which a search of many sites, rebonded shapes and random moves had found in r²SCAN and HSE06, without strain. HSE06 relaxed the atoms to 0.005 eV/Å without strain, and to 0.01 at each strain of the series. DD-r²SCAN and r²SCAN each moved the atoms again, without strain. Each method has its own lattice and elastic constants, and its cutoff's middle is 510 eV in HSE06, 570 eV in DD-r²SCAN and 570 eV in r²SCAN. DD-r²SCAN is a dielectric-dependent global hybrid on r²SCAN, whose 33.3% of exact exchange is the inverse of r²SCAN's optical permittivity. G₀W₀ gives only the slope of the host's gap, on r²SCAN's orbitals and lattice and among 6×6×6 k-points. Each relaxed cell was searched for lower electronic states, with an open shell's net spin held. A strained one starts from the unstrained structure and magnetic order, so another form may come lower under strain. Dipoles come from the stress less the perfect supercell's, averaged over the defect's own symmetry. Charged formation energies have Kumagai and Oba's correction, with r²SCAN's static permittivity and its slope in the strain. Their dipoles take the band edge's own slope, in place of the program's estimated offset.", "known_error": "Against measurements, and as a share of their mean size, HSE06 missed the volumes of 12 dopants in Si, Ge, GaAs and diamond by 20% on average, the pressure shifts of 16 levels in Si, Ge, GaAs and InP by 19%, and the traceless dipoles of 6 defects in Si and diamond by 26%, with every clear sign right. Most of those levels' shifts are largely the band's own. No other host was checked, and so no oxide or nitride.", "definitions": "Strain and stress are positive in tension. The conventional cell's a lies along x and its b in the plane of x and y, and tensors are listed as xx, yy, zz, yz, xz and xy. The elastic dipole is minus the formation energy's slope in the strain, with the atoms' chemical potentials fixed. The relaxation volume is that energy's slope in the pressure, where 1 Å³ is 6.24 meV/GPa. It's the crystal's change of volume at a fixed number of sites. An atom's listed neighbours are only its nearest, and may leave out bonds that are over about a tenth longer. A charged defect's values depend on where its electrons go, and have the Fermi level tied to the valence band's top unless they name the conduction band. Where a strain splits either edge, dipoles and slopes take its mean, while the series takes the highest valence state and the lowest conduction one. Under biaxial strain the crystal is a film on the named plane with a free face, and under uniaxial stress a bar along the named direction with free sides, both by linear elasticity. Slopes are for the printed orientation under each equivalent plane or direction. The series takes at each sign the one that lowers the energy most, as if the defect could turn. Each charge is oriented and turned by itself, so the difference of two charges' printed slopes needn't be a level's.", "notes": ["By the search it can also take the charge -2 and -1, at which it wasn't strained.", "All the methods share a supercell and k-point that needn't have the host's symmetry. Where an unpaired electron has nearly equal orbitals to choose from, that can pick one or turn the dipole."], "host_crystal": {"space_group": "Fm-3m", "a_b_c_Å": {"HSE06": [4.202, 4.202, 4.202], "DD-r²SCAN": [4.166, 4.166, 4.166], "r²SCAN": [4.204, 4.204, 4.204]}, "volume_per_atom_Å3": {"HSE06": 9.27, "DD-r²SCAN": 9.04, "r²SCAN": 9.29}, "bulk_modulus_GPa": {"HSE06": 167, "DD-r²SCAN": 181, "r²SCAN": 167}, "elastic_constants_in_HSE06_GPa": {"C11": 306, "C12": 97, "C44": 155}, "band_gap_eV": {"HSE06": 6.55, "DD-r²SCAN": 8.94, "r²SCAN": 5.69}, "gap_under_pressure_meV_per_GPa": {"HSE06": 64.5, "DD-r²SCAN": 64.7, "r²SCAN": 61.2, "G₀W₀": 73.0}, "dipole_to_add_per_unit_charge_for_the_conduction_band_in_HSE06_eV": [10.8, 10.8, 10.8, 0.0, 0.0, 0.0]}, "states": [{"charge": 2, "net_spin_μB": 2, "structure_in_HSE06": {"point_group_within_0.04_Å": "m-3m", "in_words": "One Hg has 6 O at 2.14 Å, and lies on a site of Mg, which in the perfect crystal has 6 neighbours at a mean 2.10 Å. The largest moments, in μB, are 0.41 on Hg, 0.23 on O, 0.23 on O and 0.23 on O.", "nearest_atoms_Å": ["Hg 0.00 0.00 0.00", "O -2.14 0.00 0.00", "O 0.00 0.00 2.14", "O 2.14 0.00 0.00", "O 0.00 0.00 -2.14", "O 0.00 -2.14 0.00", "O 0.00 2.14 0.00"]}, "Bader_charges_and_volumes_in_HSE06": "Hg +1.32 e and 13.3 Å³; the perfect host's Mg +1.74 e and 4.5 Å³; the perfect host's O -1.74 e and 14.1 Å³", "elastic_dipole_eV": {"HSE06": [11.8, 11.8, 11.8, 0.0, 0.0, 0.0], "DD-r²SCAN": [12.0, 12.0, 12.0, 0.0, 0.0, 0.0], "r²SCAN": [12.4, 12.4, 12.4, 0.0, 0.0, 0.0]}, "relaxation_volume_Å3": {"HSE06": 11.3, "DD-r²SCAN": 10.7, "r²SCAN": 12.0}, "relaxation_volume_with_the_Fermi_level_at_the_conduction_band_Å3": {"HSE06": 32.0, "DD-r²SCAN": 31.4, "r²SCAN": 31.6}, "slopes_of_the_formation_energy": {"meV_per_%_of_biaxial_strain": {"(0 0 1), (0 1 0), (1 0 0)": {"HSE06": -161, "DD-r²SCAN": -169, "r²SCAN": -173}}, "meV_per_%_of_strain_under_uniaxial_stress": {"[1 1 0], [1 -1 0], [1 0 -1], [0 1 1], [1 0 1], [0 1 -1]": {"HSE06": -77, "DD-r²SCAN": -79, "r²SCAN": -82}}}}, {"charge": 1, "net_spin_μB": 1, "structure_in_HSE06": {"point_group_within_0.04_Å": "4/mmm", "in_words": "One Hg has 6 O at 2.16 to 2.29 Å, and lies on a site of Mg, which in the perfect crystal has 6 neighbours at a mean 2.10 Å. The largest moments, in μB, are 0.24 on Hg, 0.18 on O, 0.18 on O and 0.17 on O.", "nearest_atoms_Å": ["Hg 0.00 0.00 0.00", "O -2.16 0.00 0.00", "O 2.16 0.00 0.00", "O 0.00 -2.16 0.00", "O 0.00 2.16 0.00", "O 0.00 0.00 2.29", "O 0.00 0.00 -2.29"]}, "Bader_charges_and_volumes_in_HSE06": "Hg +1.17 e and 14.1 Å³", "elastic_dipole_eV": {"HSE06": [8.9, 8.9, 15.6, 0.0, 0.0, 0.0], "DD-r²SCAN": [9.1, 9.1, 16.9, 0.0, 0.0, 0.0], "r²SCAN": [9.8, 9.8, 15.6, 0.0, 0.0, 0.0]}, "relaxation_volume_Å3": {"HSE06": 10.7, "DD-r²SCAN": 10.4, "r²SCAN": 11.2}, "relaxation_volume_with_the_Fermi_level_at_the_conduction_band_Å3": {"HSE06": 21.1, "DD-r²SCAN": 20.7, "r²SCAN": 21.0}, "slopes_of_the_formation_energy": {"meV_per_%_of_biaxial_strain": {"(0 0 1)": {"HSE06": -79, "DD-r²SCAN": -80, "r²SCAN": -100}, "(0 1 0), (1 0 0)": {"HSE06": -189, "DD-r²SCAN": -205, "r²SCAN": -194}}, "meV_per_%_of_strain_under_uniaxial_stress": {"[1 1 0], [1 -1 0]": {"HSE06": -38, "DD-r²SCAN": -38, "r²SCAN": -47}, "[1 0 -1], [0 1 1], [1 0 1], [0 1 -1]": {"HSE06": -90, "DD-r²SCAN": -96, "r²SCAN": -92}}}}, {"charge": 0, "net_spin_μB": 0, "structure_in_HSE06": {"point_group_within_0.1_Å": "m-3m", "in_words": "One Hg has 6 O at 2.27 Å, and lies on a site of Mg, which in the perfect crystal has 6 neighbours at a mean 2.10 Å.", "nearest_atoms_Å": ["Hg 0.00 0.00 0.00", "O -2.27 0.00 0.00", "O 0.00 0.00 2.27", "O 2.27 0.00 0.00", "O 0.00 0.00 -2.27", "O 0.00 -2.27 0.00", "O 0.00 2.27 0.00"]}, "Bader_charges_and_volumes_in_HSE06": "Hg +0.95 e and 15.0 Å³", "elastic_dipole_eV": {"HSE06": [12.6, 12.6, 12.6, 0.0, 0.0, 0.0], "DD-r²SCAN": [13.5, 13.5, 13.5, 0.0, 0.0, 0.0], "r²SCAN": [12.9, 12.9, 12.9, 0.0, 0.0, 0.0]}, "relaxation_volume_Å3": {"HSE06": 12.1, "DD-r²SCAN": 12.0, "r²SCAN": 12.4}, "slopes_of_the_formation_energy": {"meV_per_%_of_biaxial_strain": {"(0 0 1), (0 1 0), (1 0 0)": {"HSE06": -172, "DD-r²SCAN": -189, "r²SCAN": -179}}, "meV_per_%_of_strain_under_uniaxial_stress": {"[1 1 0], [1 -1 0], [1 0 -1], [0 1 1], [1 0 1], [0 1 -1]": {"HSE06": -82, "DD-r²SCAN": -89, "r²SCAN": -85}}}}], "levels": [{"transition": "(+2/+1)", "notes": ["In r²SCAN it lies outside the gap."], "above_the_valence_band_eV": {"HSE06": 0.51, "DD-r²SCAN": 1.44, "r²SCAN": -0.04}, "growth_of_its_distance_from_the_valence_band_meV_per_GPa": {"HSE06": -4, "DD-r²SCAN": -2, "r²SCAN": -4}, "growth_of_its_distance_from_the_conduction_band_meV_per_GPa": {"HSE06": 68, "DD-r²SCAN": 67, "r²SCAN": 66}}, {"transition": "(+1/0)", "above_the_valence_band_eV": {"HSE06": 1.0, "DD-r²SCAN": 1.94, "r²SCAN": 0.48}, "growth_of_its_distance_from_the_valence_band_meV_per_GPa": {"HSE06": 9, "DD-r²SCAN": 10, "r²SCAN": 7}, "growth_of_its_distance_from_the_conduction_band_meV_per_GPa": {"HSE06": 56, "DD-r²SCAN": 55, "r²SCAN": 54}}], "agreement_of_the_methods": "Each of the defect's volumes and slopes has 3 methods. Of the 17 that aren't close to zero, they agree on every sign, and their range is a median 8% of the largest size. They agree on the order of the charges' volumes.", "series_in_HSE06": {"hydrostatic_pressure": {"volume_change_%": [-1.5, 0.0, 1.5], "pressure_GPa": [2.59, 0.0, -2.42], "band_gap_eV": [6.718, 6.554, 6.395], "charge_+2": {"change_in_formation_energy_meV": [181, 0, -175], "the_same_at_the_conduction_band_meV": [508, 0, -493], "mean_distance_from_Hg_to_its_6_nearest_O_Å": [2.135, 2.143, 2.151]}, "charge_+1": {"change_in_formation_energy_meV": [171, 0, -164], "the_same_at_the_conduction_band_meV": [335, 0, -324], "mean_distance_from_Hg_to_its_6_nearest_O_Å": [2.192, 2.201, 2.21]}, "charge_0": {"change_in_formation_energy_meV": [193, 0, -185], "mean_distance_from_Hg_to_its_6_nearest_O_Å": [2.257, 2.266, 2.276]}, "(+2/+1)_above_the_valence_band_eV": [0.503, 0.512, 0.523], "(+1/0)_above_the_valence_band_eV": [1.025, 1.004, 0.983]}, "biaxial_strain_on_(0 0 1)_unless_another_is_named": {"strain_%": [-2.0, -1.0, 0.0, 1.0, 2.0], "stress_GPa": [-7.76, -3.63, 0.0, 3.2, 6.02], "volume_change_per_unit_strain": 1.36, "band_gap_eV": [6.792, 6.671, 6.554, 6.392, 6.232], "rise_of_the_valence_top_beyond_its_mean_slope_meV": [51, 29, 0, 15, 28], "charge_+2": {"change_in_formation_energy_meV": [448, 224, 0, -124, -242], "the_same_at_the_conduction_band_meV": [923, 457, 0, -449, -887], "mean_distance_from_Hg_to_its_6_nearest_O_Å": [2.129, 2.136, 2.143, 2.15, 2.157]}, "charge_+1": {"plane": ["(0 0 1)", "(0 0 1)", null, "(0 1 0)", "(0 1 0)"], "change_in_formation_energy_meV": [231, 113, 0, -170, -330], "the_same_at_the_conduction_band_meV": [468, 230, 0, -332, -653], "mean_distance_from_Hg_to_its_6_nearest_O_Å": [2.187, 2.194, 2.201, 2.21, 2.219]}, "charge_0": {"change_in_formation_energy_meV": [368, 177, 0, -167, -325], "mean_distance_from_Hg_to_its_6_nearest_O_Å": [2.25, 2.258, 2.266, 2.275, 2.285]}, "(+2/+1)_above_the_valence_band_eV": [0.295, 0.402, 0.512, 0.467, 0.424], "(+1/0)_above_the_valence_band_eV": [1.141, 1.068, 1.004, 1.007, 1.009]}, "uniaxial_stress_along_[1 1 0]_unless_another_is_named": {"strain_%": [-1.0, 0.0, 1.0], "stress_GPa": [-3.36, 0.0, 3.15], "volume_change_per_unit_strain": 0.65, "band_gap_eV": [6.59, 6.554, 6.438], "rise_of_the_valence_top_beyond_its_mean_slope_meV": [33, 0, 45], "charge_+2": {"change_in_formation_energy_meV": [142, 0, 15], "the_same_at_the_conduction_band_meV": [213, 0, -218], "mean_distance_from_Hg_to_its_6_nearest_O_Å": [2.14, 2.143, 2.146]}, "charge_+1": {"direction": ["[1 1 0]", null, "[1 0 -1]"], "change_in_formation_energy_meV": [71, 0, -45], "the_same_at_the_conduction_band_meV": [106, 0, -161], "mean_distance_from_Hg_to_its_6_nearest_O_Å": [2.198, 2.201, 2.205]}, "charge_0": {"change_in_formation_energy_meV": [82, 0, -82], "mean_distance_from_Hg_to_its_6_nearest_O_Å": [2.262, 2.266, 2.271]}, "(+2/+1)_above_the_valence_band_eV": [0.441, 0.512, 0.453], "(+1/0)_above_the_valence_band_eV": [1.015, 1.004, 0.967]}}, "run_times": ["HSE06 relaxation and search for lower states of the perfect supercell, in the DFT code (160 atoms): 27 s on one H100.", "HSE06 relaxation and search for lower states, in the DFT code, 3 runs (160 atoms): 26 to 44 s each on one H100.", "HSE06 relaxations and searches for lower states under strain of the perfect supercell, in the DFT code (160 atoms): 40 s on one H100.", "HSE06 relaxations and searches for lower states under strain of the perfect supercell, in the DFT code, 4 runs (160 atoms): 38 to 82 s each on one H200.", "HSE06 relaxations and searches for lower states under strain, in the DFT code, 3 runs (160 atoms): 146 to 187 s each on one H100.", "DD-r²SCAN relaxation and search for lower states of the perfect supercell, in the DFT code (160 atoms): 33 s on one H200.", "DD-r²SCAN relaxation and search for lower states, in the DFT code, 3 runs (160 atoms): 37 to 67 s each on one H100.", "r²SCAN relaxation and search for lower states of the perfect supercell, in the DFT code (160 atoms): 104 s on 8 vCPUs (AMD EPYC).", "r²SCAN relaxation and search for lower states, in the DFT code, 3 runs (160 atoms): 186 to 1,054 s each on 8 vCPUs (Intel Xeon)."]}